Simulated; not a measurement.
{"series": "The 180° wall on (21-30), an IDB* with a kink every 2½ cells, whose step moves those kinks, in AlN with about 33% of its Al replaced, in arrangement 2", "what_changes": "the guests", "about": "These values are gathered from the members' own records, and the series may have further members that aren't given here. A pair of members is compared in the methods that have both. The methods disagree on it if two put it in opposite orders, each by more than any stated margin, and it's otherwise too close to tell if one is within that margin. Signs are counted likewise. A percentage is null where the mean size is within the margin. Agreement between methods doesn't show that they're right.", "quantities": [{"quantity": "the wall's energy, in mJ/m²", "methods_and_checks": ["Plane-wave PAW DFT at 0 K in the DFT code. The structures are r²SCAN+rVV10's, and the other methods are single points on those, scaled to their own lattices. No directly measured wall energy was found to check these against."], "members": [{"member": "Ga", "r²SCAN+rVV10": 327.0, "r²SCAN": 311.0, "PBEsol": 315.0, "LDA": 334.0, "HSE06": 310.0}, {"member": "Sc", "r²SCAN+rVV10": 219.0, "r²SCAN": 209.0, "PBEsol": 203.0, "LDA": 214.0, "HSE06": 205.0}, {"member": "Y", "r²SCAN+rVV10": 185.0, "r²SCAN": 176.0, "PBEsol": 169.0, "LDA": 180.0, "HSE06": 169.0}], "agreement": {"margin": 10.0, "all methods": {"on_each_member's_sign": {"agree": 3, "disagree": 0}, "on_each_pair's_order": {"agree": 3, "disagree": 0}}, "r²SCAN against r²SCAN+rVV10": {"on_each_member's_sign": {"agree": 3, "disagree": 0}, "on_each_pair's_order": {"agree": 3, "disagree": 0}, "mean_difference": -11.7, "mean_absolute_difference_as_percent_of_the_mean_size": 4.8, "mean_absolute_difference_in_changes_between_members_as_percent_of_their_mean_size": 4.9}, "PBEsol against r²SCAN+rVV10": {"on_each_member's_sign": {"agree": 3, "disagree": 0}, "on_each_pair's_order": {"agree": 3, "disagree": 0}, "mean_difference": -14.7, "mean_absolute_difference_as_percent_of_the_mean_size": 6.0, "mean_absolute_difference_in_changes_between_members_as_percent_of_their_mean_size": 2.8}, "LDA against r²SCAN+rVV10": {"on_each_member's_sign": {"agree": 3, "disagree": 0}, "on_each_pair's_order": {"agree": 3, "disagree": 0}, "mean_difference": -1.0, "mean_absolute_difference_as_percent_of_the_mean_size": 2.3, "mean_absolute_difference_in_changes_between_members_as_percent_of_their_mean_size": 8.5}, "HSE06 against r²SCAN+rVV10": {"on_each_member's_sign": {"agree": 3, "disagree": 0}, "on_each_pair's_order": {"agree": 3, "disagree": 0}, "mean_difference": -15.7, "mean_absolute_difference_as_percent_of_the_mean_size": 6.4, "mean_absolute_difference_in_changes_between_members_as_percent_of_their_mean_size": 2.1}}}]}